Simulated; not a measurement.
{"material": "Immm LiC(101) on C2/m Sc₂Si₂O₇(110)", "family": "junctions of semiconductors and insulators", "design": {"substrate": "Sc2Si2O7", "film": "LiC", "fit": 1}, "method": "One abrupt interface between two stoichiometric slabs in vacuum, at 0 K, with the film strained to the substrate. Indices are on the axes of each space group's standard setting. Each crystal was relaxed beforehand in r²SCAN+rVV10 in VASP. The learned potential PET-MAD ranked its faces and endings, and with D3 chose the arrangement, and but for magnetic metals and some other magnets set the film's thinning and inner displacements and each slab's far face, which DFT holds as they are. r²SCAN+rVV10 in our DFT code (PAW, 480 eV, dipole correction) relaxed up to 6 Å on each side of the interface, and the same atoms of each slab alone, for up to three pairs of endings. The values are those of the pair with the highest work of separation less the cost of its two cuts, which is the potential's less what the bare slabs gain in DFT. Band edges are those of the unstrained bulk crystals in HSE06, plus any spin–orbit shift from r²SCAN in VASP, lined up by the atoms' potentials in each slab's middle, and followed to the interface along any field there.", "check_against_measurements": {"summary": "The valence offsets were compared with published measurements on 103 pairs, whatever face was measured, and the conduction offsets on 40, many of them derived from measured gaps. They were 0.91 and 0.93 eV off (root mean square). Half of the valence offsets were within 0.38 eV, but 19 missed by over 1 eV, and the worst by 3.9 eV. Sorted afterwards, those with a face that is said to be made neutral by a partly filled plane, or with a warning of a field, did no better than predicting no change, and those with a gap of over 6 eV were about 1.2 eV off. The work and the dipole are unchecked. About a fifth of the library was added after this comparison: most of its magnets, ordered alloys and semimetals, every crystal of over 24 atoms, and those with Pr, Nd or a noble gas.", "properties": {"valence offset": {"bar": "missed, with a mean error in a change of 0.92 eV, against a bar of 0.35 and 1.76 for predicting no change", "least_change_taken_as_resolved": "0.95 eV"}, "conduction offset": {"bar": "missed, with a mean error in a change of 0.70 eV, against a bar of 0.35 and 1.42 for predicting no change", "least_change_taken_as_resolved": "0.95 eV"}}}, "known_limit": "Our DFT code often warns that a k-mesh, which is shifted off Γ, lacks the crystal's symmetry. For 107 bulk crystals with that warning, the HSE06 gaps were within 0.1 eV of VASP's. Its effect on the slabs is untested.", "warnings": ["Nothing tests how far the two crystals would react in time, or whether this interface could be grown. Other faces, endings or oxygen contents can give very different values."], "caution": "Some of these results are doubtful; see the notes after them.", "substrate": {"formula": "Sc2Si2O7", "space_group": "C2/m", "lattice_lengths_A": [6.513, 8.496, 4.681], "face": "(110)", "cells_in_the_ending": 1, "outer_planes_before_relaxing": "O₂, Sc at 0.4 Å, Si at 0.9 Å, O at 1.6 Å", "on_the_relaxed_bare_face": "each element's outermost atom lies at a depth of 0.0 Å for O, 0.7 Å for Sc and 0.9 Å for Si", "hse06_gap_eV": 6.39, "r2scan_rvv10_gap_without_spin_orbit_coupling_eV": 4.94, "spin_orbit_coupling_included": false, "bare_ionisation_energy_eV": 8.66, "bare_electron_affinity_eV": 2.27}, "film": {"formula": "LiC", "space_group": "Immm", "lattice_lengths_A": [3.582, 4.812, 5.329], "face": "(101)", "cells_in_the_ending": 1, "outer_planes_before_relaxing": "Li, C₂ at 0.7 Å, Li at 1.4 Å, Li at 3.0 Å", "on_the_relaxed_bare_face": "each element's outermost atom lies at a depth of 0.0 Å for Li and 0.5 Å for C", "note": "The lattice lengths are the unstrained crystal's, and the bare levels the strained film's.", "hse06_gap_eV": 4.64, "r2scan_rvv10_gap_without_spin_orbit_coupling_eV": 3.68, "spin_orbit_coupling_included": false, "bare_ionisation_energy_eV": 6.2, "bare_electron_affinity_eV": 1.56}, "fit": "5 cells of LiC(101) on 3 of Sc₂Si₂O₇(110), with [010] along [001], in 74.5 Å² and 272 atoms; the film is strained by −0.7% and −2.9% in the plane and +0.9% along its normal", "values": {"valence_offset_eV": 1.36, "conduction_offset_eV": -0.39, "work_of_separation_J_per_m2": 0.79, "shortest_distance_across_A": 1.83, "interface_dipole_eV": -1.1, "alignment": "straddling (type I), with the lower conduction edge in LiC and the higher valence edge in LiC"}, "standard_errors": {}, "definitions": {"valence_offset_eV": "The film's valence edge less the substrate's.", "conduction_offset_eV": "The film's conduction edge less the substrate's.", "work_of_separation_J_per_m2": "The energy to part the interface into two relaxed slabs, with the film still strained.", "shortest_distance_across_A": "The shortest distance between an atom of the substrate and one of the film.", "interface_dipole_eV": "How far joining raises the film's levels against the substrate's, from where a common vacuum level puts them."}, "search": ["the learned potential PET-MAD, with D3's dispersion, relaxed 32 placings, and has a work of separation of 0.87 J/m² for this one", "Sc₂Si₂O₇ ends, before relaxing and in one cell of its face, in O₂, Sc at 0.4 Å, Si at 0.9 Å, O at 1.6 Å", "LiC ends, before relaxing and in one cell of its face, in Li, C₂ at 0.7 Å, Li at 1.4 Å, Li at 3.0 Å"], "other_endings": [], "bonding": "shortest distance across 1.83 Å (Li–O, the film's atom first); contacts within 1.17 times their covalent radii and 0.7 Å of both atoms' shortest: Li–O 6.7 per nm² at 1.83–1.97 Å, C–Sc 4.0 per nm² at 2.41–2.52 Å, Li–Si 1.3 per nm² at 2.57 Å", "structure": {"cell_A": [[4.681, 0.0, 0.0], [-2.15, 15.914, 0.0], [0.0, 0.0, 53.76]], "symbols": "O O Sc Si O O O Si Sc O O O O Sc Si O O O Si Sc O O O O Sc Si O O O Si Sc O O O O Sc Si O O O Si Sc O O O O Sc Si O O O Si Sc O O O O Sc Si O O O Si Sc O O O O Sc Si O O O Si Sc O O O O Sc Si O O O Si Sc O O O O Sc Si O O O Si Sc O O O O Sc Si O O O Si Sc O O O O Sc Si O O O Si Sc O O O O Sc Si O O O Si Sc O O Li C C Li Li C C Li Li C C Li Li C C Li Li C C Li Li C C Li Li C C Li Li C C Li Li C C Li Li C C Li Li C C Li Li C C Li Li C C Li Li C C Li Li C C Li Li C C Li Li C C Li Li C C Li Li C C Li Li C C Li Li C C Li Li C C Li Li C C Li Li C C Li Li C C Li Li C C Li Li C C Li Li C C Li Li C C Li Li C C Li Li C C Li Li C C Li Li C C Li Li C C Li Li C C Li", "substrate_atoms": 132, "positions_from_the_learned_potential_A": [[2.63, 0.29, 6.78], [4.28, 2.59, 6.55], [1.03, 3.84, 7.22], [3.38, 1.57, 7.43], [2.28, 2.56, 8.2], [4.35, 1.01, 8.63], [0.39, 4.14, 9.08], [-0.5, 5.33, 9.77], [1.8, 2.89, 10.21], [2.92, 4.66, 10.56], [1.13, 0.98, 10.73], [3.19, 2.13, 11.71], [0.66, 3.8, 11.71], [2.53, 0.2, 12.14], [4.12, 3.16, 12.57], [3.19, 4.28, 13.31], [0.19, 2.3, 13.71], [1.87, 0.33, 14.11], [0.94, 1.45, 14.85], [2.53, 4.41, 15.29], [4.4, 0.81, 15.72], [1.87, 2.48, 15.72], [3.91, 3.63, 16.79], [1.38, 5.3, 16.8], [3.25, 1.7, 17.23], [0.16, 4.66, 17.66], [-0.05, 0.47, 18.4], [0.91, 3.8, 18.8], [2.59, 1.83, 19.2], [1.66, 2.95, 19.94], [3.96, 0.61, 20.37], [0.44, 2.31, 20.82], [2.6, 3.96, 20.82], [-0.04, 5.14, 21.83], [2.86, 1.45, 21.99], [4.0, 3.21, 22.31], [1.58, 0.81, 22.77], [0.69, 1.96, 23.52], [1.52, 5.16, 23.87], [3.56, 3.59, 24.34], [2.46, 4.59, 25.05], [0.01, 2.32, 25.45], [1.54, 3.59, 25.94], [3.82, 0.44, 25.83], [1.91, 5.59, 6.78], [3.57, 7.9, 6.55], [0.31, 9.14, 7.22], [2.67, 6.87, 7.43], [1.56, 7.86, 8.2], [3.63, 6.32, 8.63], [-0.33, 9.45, 9.08], [-1.22, 10.63, 9.77], [1.08, 8.19, 10.21], [2.2, 9.96, 10.56], [0.41, 6.28, 10.73], [2.48, 7.43, 11.71], [-0.06, 9.11, 11.71], [1.81, 5.5, 12.14], [3.41, 8.46, 12.57], [2.48, 9.58, 13.31], [-0.53, 7.61, 13.71], [1.15, 5.64, 14.11], [0.22, 6.76, 14.85], [1.81, 9.71, 15.29], [3.69, 6.11, 15.72], [1.15, 7.78, 15.72], [3.19, 8.93, 16.79], [0.66, 10.61, 16.8], [2.53, 7.0, 17.23], [-0.56, 9.96, 17.66], [-0.77, 5.78, 18.4], [0.19, 9.11, 18.8], [1.87, 7.14, 19.2], [0.94, 8.26, 19.94], [3.25, 5.91, 20.37], [-0.27, 7.6, 20.79], [1.86, 9.27, 20.81], [-0.77, 10.46, 21.73], [2.14, 6.78, 21.93], [3.3, 8.51, 22.25], [0.88, 6.13, 22.75], [-0.0, 7.28, 23.47], [0.65, 10.33, 23.76], [2.77, 8.82, 24.2], [1.65, 9.79, 24.89], [-0.69, 7.7, 25.39], [0.84, 8.89, 25.94], [3.2, 5.83, 25.8], [1.19, 10.9, 6.78], [2.85, 13.2, 6.55], [-0.41, 14.45, 7.22], [1.95, 12.18, 7.43], [0.84, 13.17, 8.2], [2.92, 11.62, 8.63], [-1.05, 14.75, 9.08], [0.21, 0.02, 9.77], [0.36, 13.5, 10.21], [1.48, 15.27, 10.56], [-0.3, 11.59, 10.73], [1.76, 12.74, 11.71], [-0.77, 14.41, 11.71], [1.1, 10.81, 12.14], [2.69, 13.77, 12.57], [1.76, 14.89, 13.31], [-1.24, 12.91, 13.71], [0.44, 10.94, 14.11], [-0.49, 12.06, 14.85], [1.1, 15.02, 15.29], [2.97, 11.41, 15.72], [0.44, 13.09, 15.72], [2.48, 14.24, 16.79], [-0.06, 15.91, 16.8], [1.81, 12.31, 17.23], [-1.28, 15.27, 17.66], [-1.49, 11.08, 18.4], [-0.53, 14.41, 18.8], [1.15, 12.44, 19.2], [0.22, 13.56, 19.94], [2.53, 11.21, 20.37], [-0.99, 12.93, 20.81], [1.16, 14.58, 20.81], [-1.48, 15.75, 21.82], [1.42, 12.08, 21.97], [2.56, 13.83, 22.3], [0.12, 11.42, 22.7], [-0.76, 12.55, 23.48], [-0.02, 15.71, 23.92], [2.06, 14.16, 24.32], [0.94, 15.12, 25.07], [-1.49, 12.86, 25.38], [0.07, 14.06, 25.95], [2.39, 11.03, 25.61], [3.59, 3.87, 47.21], [4.19, 1.8, 46.64], [2.94, 1.79, 46.66], [1.39, 15.61, 45.91], [3.58, 1.97, 44.38], [1.87, 3.04, 43.64], [0.62, 3.02, 43.64], [3.6, 4.09, 42.92], [1.42, 15.91, 41.38], [-0.44, 4.3, 40.65], [3.0, 4.18, 40.66], [3.61, 2.11, 39.93], [3.62, 4.38, 38.39], [4.22, 2.32, 37.66], [2.98, 2.2, 37.66], [3.58, 0.13, 36.93], [3.6, 2.4, 35.39], [1.9, 3.52, 34.66], [0.65, 3.4, 34.66], [3.63, 4.51, 33.93], [3.66, 0.41, 32.41], [-0.44, 4.66, 31.71], [3.0, 4.63, 31.72], [3.57, 2.51, 30.97], [3.54, 4.69, 29.51], [4.11, 2.66, 27.79], [3.36, 2.6, 28.78], [3.85, 0.45, 27.79], [1.37, 13.41, 47.21], [1.96, 11.35, 46.64], [0.72, 11.34, 46.66], [1.31, 9.24, 45.91], [1.36, 11.52, 44.38], [-0.36, 12.59, 43.64], [-1.6, 12.57, 43.64], [1.37, 13.64, 42.92], [1.35, 9.54, 41.38], [2.02, 13.85, 40.65], [0.78, 13.72, 40.66], [1.38, 11.66, 39.93], [1.4, 13.92, 38.39], [2.0, 11.87, 37.66], [0.75, 11.74, 37.66], [1.36, 9.68, 36.93], [1.38, 11.94, 35.39], [-0.33, 13.07, 34.66], [-1.57, 12.95, 34.66], [1.41, 14.06, 33.93], [1.34, 9.96, 32.34], [2.18, 14.25, 31.65], [0.95, 14.15, 31.75], [1.41, 12.1, 30.87], [1.86, 14.44, 29.45], [2.58, 12.66, 27.84], [1.75, 12.3, 28.7], [1.99, 10.38, 27.38], [1.22, 0.68, 47.21], [-0.34, 14.54, 46.64], [-1.59, 14.52, 46.66], [-0.99, 12.43, 45.91], [-0.94, 14.7, 44.38], [2.02, 15.77, 43.64], [0.78, 15.75, 43.64], [1.22, 0.91, 42.92], [-0.96, 12.72, 41.38], [1.87, 1.12, 40.65], [0.62, 0.99, 40.66], [-0.92, 14.84, 39.93], [1.25, 1.19, 38.39], [-0.31, 15.05, 37.66], [-1.55, 14.93, 37.66], [-0.95, 12.86, 36.93], [-0.93, 15.13, 35.39], [4.2, 0.34, 34.66], [2.96, 0.22, 34.66], [1.26, 1.33, 33.93], [-0.84, 13.15, 32.4], [1.9, 1.45, 31.75], [0.66, 1.53, 31.65], [-0.72, 15.28, 30.96], [1.46, 1.61, 29.45], [0.07, 15.44, 28.87], [-1.17, 15.57, 28.74], [-0.08, 13.69, 27.77], [1.29, 7.05, 47.21], [1.89, 4.99, 46.64], [0.64, 4.97, 46.66], [1.24, 2.88, 45.91], [1.28, 5.15, 44.38], [-0.43, 6.22, 43.64], [3.0, 6.21, 43.64], [1.29, 7.27, 42.92], [1.27, 3.17, 41.38], [1.94, 7.48, 40.65], [0.7, 7.36, 40.66], [1.3, 5.29, 39.93], [1.32, 7.56, 38.39], [1.92, 5.5, 37.66], [0.68, 5.38, 37.66], [1.28, 3.31, 36.93], [1.3, 5.58, 35.39], [-0.41, 6.7, 34.66], [3.03, 6.58, 34.66], [1.33, 7.7, 33.93], [1.27, 3.6, 32.42], [1.88, 7.83, 31.68], [0.64, 7.9, 31.54], [1.27, 5.72, 30.94], [1.09, 7.88, 28.95], [1.73, 5.62, 28.84], [0.51, 5.73, 28.64], [1.35, 3.81, 27.74], [-1.01, 10.23, 47.21], [-0.42, 8.17, 46.64], [3.02, 8.15, 46.66], [3.62, 6.06, 45.91], [-1.02, 8.33, 44.38], [1.94, 9.4, 43.64], [0.7, 9.39, 43.64], [-1.01, 10.45, 42.92], [3.65, 6.36, 41.38], [-0.36, 10.67, 40.65], [3.08, 10.54, 40.66], [-1.0, 8.48, 39.93], [-0.98, 10.74, 38.39], [-0.38, 8.69, 37.66], [3.06, 8.56, 37.66], [3.66, 6.49, 36.93], [-1.0, 8.76, 35.39], [1.97, 9.89, 34.66], [0.73, 9.76, 34.66], [-0.97, 10.88, 33.93], [3.63, 6.8, 32.36], [-0.34, 11.09, 31.59], [3.1, 11.0, 31.65], [-1.12, 8.9, 30.83], [-0.99, 11.15, 29.37], [3.41, 9.12, 28.67], [3.38, 8.39, 27.65], [3.34, 6.22, 27.67]], "relaxed_positions_A": [[2.63, 0.29, 6.78], [4.28, 2.59, 6.55], [1.03, 3.84, 7.22], [3.38, 1.57, 7.43], [2.28, 2.56, 8.2], [4.35, 1.01, 8.63], [0.39, 4.14, 9.08], [-0.5, 5.33, 9.77], [1.8, 2.89, 10.21], [2.92, 4.66, 10.56], [1.13, 0.98, 10.73], [3.19, 2.13, 11.71], [0.66, 3.8, 11.71], [2.53, 0.2, 12.14], [4.12, 3.16, 12.57], [3.19, 4.28, 13.31], [0.19, 2.3, 13.71], [1.87, 0.33, 14.11], [0.94, 1.45, 14.85], [2.53, 4.41, 15.29], [4.4, 0.81, 15.72], [1.87, 2.48, 15.72], [3.91, 3.63, 16.79], [1.38, 5.3, 16.8], [3.25, 1.7, 17.23], [0.16, 4.66, 17.66], [-0.05, 0.47, 18.4], [0.91, 3.8, 18.8], [2.59, 1.83, 19.2], [1.66, 2.95, 19.94], [3.96, 0.61, 20.37], [0.44, 2.31, 20.81], [2.6, 3.96, 20.81], [-0.04, 5.14, 21.82], [2.86, 1.45, 21.98], [4.01, 3.21, 22.32], [1.58, 0.8, 22.77], [0.69, 1.95, 23.5], [1.52, 5.13, 23.85], [3.56, 3.58, 24.34], [2.46, 4.58, 25.04], [0.02, 2.31, 25.45], [1.54, 3.58, 25.93], [3.82, 0.43, 25.81], [1.91, 5.59, 6.78], [3.57, 7.9, 6.55], [0.31, 9.14, 7.22], [2.67, 6.87, 7.43], [1.56, 7.86, 8.2], [3.63, 6.32, 8.63], [-0.33, 9.45, 9.08], [-1.22, 10.63, 9.77], [1.08, 8.19, 10.21], [2.2, 9.96, 10.56], [0.41, 6.28, 10.73], [2.48, 7.43, 11.71], [-0.06, 9.11, 11.71], [1.81, 5.5, 12.14], [3.41, 8.46, 12.57], [2.48, 9.58, 13.31], [-0.53, 7.61, 13.71], [1.15, 5.64, 14.11], [0.22, 6.76, 14.85], [1.81, 9.71, 15.29], [3.69, 6.11, 15.72], [1.15, 7.78, 15.72], [3.19, 8.93, 16.79], [0.66, 10.61, 16.8], [2.53, 7.0, 17.23], [-0.56, 9.96, 17.66], [-0.77, 5.78, 18.4], [0.19, 9.11, 18.8], [1.87, 7.14, 19.2], [0.94, 8.26, 19.94], [3.25, 5.91, 20.37], [-0.27, 7.59, 20.79], [1.87, 9.27, 20.81], [-0.77, 10.46, 21.72], [2.14, 6.78, 21.92], [3.31, 8.51, 22.26], [0.89, 6.12, 22.74], [0.0, 7.28, 23.47], [0.66, 10.31, 23.74], [2.78, 8.8, 24.21], [1.66, 9.78, 24.89], [-0.69, 7.69, 25.41], [0.83, 8.89, 25.94], [3.2, 5.81, 25.79], [1.19, 10.9, 6.78], [2.85, 13.2, 6.55], [-0.41, 14.45, 7.22], [1.95, 12.18, 7.43], [0.84, 13.17, 8.2], [2.92, 11.62, 8.63], [-1.05, 14.75, 9.08], [0.21, 0.02, 9.77], [0.36, 13.5, 10.21], [1.48, 15.27, 10.56], [-0.3, 11.59, 10.73], [1.76, 12.74, 11.71], [-0.77, 14.41, 11.71], [1.1, 10.81, 12.14], [2.69, 13.77, 12.57], [1.76, 14.89, 13.31], [-1.24, 12.91, 13.71], [0.44, 10.94, 14.11], [-0.49, 12.06, 14.85], [1.1, 15.02, 15.29], [2.97, 11.41, 15.72], [0.44, 13.09, 15.72], [2.48, 14.24, 16.79], [-0.06, 15.91, 16.8], [1.81, 12.31, 17.23], [-1.28, 15.27, 17.66], [-1.49, 11.08, 18.4], [-0.53, 14.41, 18.8], [1.15, 12.44, 19.2], [0.22, 13.56, 19.94], [2.53, 11.21, 20.37], [-0.99, 12.93, 20.81], [1.16, 14.58, 20.81], [-1.48, 15.75, 21.81], [1.41, 12.08, 21.96], [2.56, 13.83, 22.3], [0.13, 11.42, 22.69], [-0.76, 12.54, 23.47], [-0.03, 15.68, 23.89], [2.06, 14.15, 24.31], [0.94, 15.11, 25.06], [-1.49, 12.86, 25.39], [0.07, 14.05, 25.95], [2.4, 11.02, 25.6], [3.61, 3.86, 47.23], [4.2, 1.8, 46.65], [2.96, 1.79, 46.67], [1.41, 15.61, 45.93], [3.6, 1.96, 44.4], [1.88, 3.04, 43.66], [0.64, 3.02, 43.65], [3.61, 4.08, 42.93], [1.44, 15.9, 41.4], [-0.42, 4.3, 40.67], [3.02, 4.17, 40.67], [3.62, 2.11, 39.94], [3.64, 4.37, 38.4], [4.24, 2.32, 37.67], [3.0, 2.19, 37.68], [3.6, 0.12, 36.95], [3.62, 2.39, 35.4], [1.91, 3.52, 34.67], [0.67, 3.39, 34.68], [3.65, 4.51, 33.95], [3.64, 0.42, 32.42], [-0.44, 4.65, 31.72], [2.99, 4.64, 31.73], [3.59, 2.52, 31.01], [3.53, 4.71, 29.53], [4.11, 2.63, 27.77], [3.38, 2.59, 28.78], [3.85, 0.43, 27.78], [1.38, 13.41, 47.23], [1.98, 11.35, 46.65], [0.73, 11.33, 46.67], [1.33, 9.24, 45.93], [1.37, 11.51, 44.4], [-0.34, 12.58, 43.66], [-1.59, 12.57, 43.65], [1.39, 13.63, 42.93], [1.36, 9.54, 41.4], [2.04, 13.84, 40.67], [0.79, 13.72, 40.67], [1.4, 11.65, 39.94], [1.42, 13.92, 38.4], [2.01, 11.86, 37.67], [0.77, 11.74, 37.68], [1.37, 9.67, 36.95], [1.39, 11.94, 35.4], [-0.31, 13.07, 34.67], [-1.56, 12.94, 34.68], [1.42, 14.06, 33.95], [1.36, 9.97, 32.36], [2.17, 14.23, 31.67], [0.92, 14.17, 31.73], [1.41, 12.1, 30.88], [1.82, 14.46, 29.47], [2.56, 12.65, 27.82], [1.72, 12.29, 28.67], [1.98, 10.36, 27.37], [1.23, 0.68, 47.23], [-0.32, 14.53, 46.65], [-1.57, 14.52, 46.67], [-0.97, 12.42, 45.93], [-0.93, 14.69, 44.4], [2.04, 15.77, 43.66], [0.79, 15.75, 43.65], [1.23, 0.9, 42.93], [-0.94, 12.72, 41.4], [1.88, 1.11, 40.67], [0.64, 0.99, 40.67], [-0.91, 14.84, 39.94], [1.26, 1.19, 38.4], [-0.29, 15.05, 37.67], [-1.53, 14.92, 37.68], [-0.93, 12.86, 36.95], [-0.91, 15.12, 35.4], [4.21, 0.33, 34.67], [2.97, 0.21, 34.68], [1.27, 1.33, 33.95], [-0.84, 13.15, 32.41], [1.9, 1.47, 31.75], [0.66, 1.51, 31.67], [-0.75, 15.27, 30.99], [1.49, 1.61, 29.47], [0.06, 15.46, 28.84], [-1.18, 15.52, 28.74], [-0.09, 13.67, 27.77], [1.31, 7.04, 47.23], [1.9, 4.98, 46.65], [0.66, 4.97, 46.67], [1.25, 2.88, 45.93], [1.3, 5.15, 44.4], [-0.42, 6.22, 43.66], [3.02, 6.2, 43.65], [1.31, 7.27, 42.93], [1.29, 3.17, 41.4], [1.96, 7.48, 40.67], [0.72, 7.36, 40.67], [1.32, 5.29, 39.94], [1.34, 7.56, 38.4], [1.94, 5.5, 37.67], [0.69, 5.37, 37.68], [1.3, 3.31, 36.95], [1.31, 5.57, 35.4], [-0.39, 6.7, 34.67], [3.05, 6.58, 34.68], [1.35, 7.69, 33.95], [1.28, 3.62, 32.44], [1.88, 7.83, 31.66], [0.65, 7.9, 31.51], [1.27, 5.71, 30.97], [1.18, 7.86, 29.04], [1.73, 5.61, 28.82], [0.5, 5.71, 28.64], [1.37, 3.79, 27.74], [-0.99, 10.23, 47.23], [-0.4, 8.17, 46.65], [3.04, 8.15, 46.67], [3.63, 6.06, 45.93], [-1.0, 8.33, 44.4], [1.96, 9.4, 43.66], [0.72, 9.38, 43.65], [-0.99, 10.45, 42.93], [3.66, 6.35, 41.4], [-0.34, 10.66, 40.67], [3.1, 10.54, 40.67], [-0.98, 8.47, 39.94], [-0.96, 10.74, 38.4], [-0.37, 8.68, 37.67], [3.07, 8.56, 37.68], [3.67, 6.49, 36.95], [-0.99, 8.76, 35.4], [1.99, 9.88, 34.67], [0.75, 9.76, 34.68], [-0.95, 10.88, 33.95], [3.64, 6.82, 32.37], [-0.33, 11.08, 31.59], [3.11, 11.02, 31.65], [-1.11, 8.91, 30.84], [-0.96, 11.14, 29.38], [3.37, 9.1, 28.66], [3.38, 8.37, 27.65], [3.35, 6.19, 27.67]], "largest_force_eV_per_A": 0.034}, "notes_on_the_results": {"warnings": ["The joined cell has rearranged, moving an atom of C in LiC by 1.2 Å, and another search could end elsewhere."]}, "run_times": ["structure search with the learned potential PET-MAD and D3 (272 atoms): 1,349 s on 16 vCPUs (AMD EPYC).", "r²SCAN+rVV10 potentials and edges of a bulk crystal in our DFT code, 2 runs (4 to 11 atoms): 5 s each on 16 vCPUs (AMD EPYC).", "HSE06 band edges of a bulk crystal in our DFT code, 2 runs (4 to 11 atoms): 4 to 7 s each on 16 vCPUs (AMD EPYC).", "r²SCAN+rVV10 relaxation of a slab in our DFT code, 3 runs (132 to 272 atoms): 95 to 975 s each on 16 vCPUs (Intel Xeon).", "r²SCAN+rVV10 single point of a slab in our DFT code, 3 runs (132 to 272 atoms): 63 to 339 s each on 16 vCPUs (Intel Xeon)."]}